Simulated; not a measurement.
{"reaction": "RuOF4 + SiH(CH3)3 → RuH(O)F3 + SiF(CH3)3", "what": "Exchange of ligands in the gas: F on Ru changes places with H on the Si of SiH(CH3)3.", "about": "One reaction of two uncharged molecules in the gas. The first is a precursor for atomic layer or chemical vapour deposition, a fragment of one or the product of its earlier exchanges, and the other a co-reactant, etchant, by-product or radical that it may meet. Such reactions run where doses overlap, and are only analogues of those on a surface. The reaction was listed by rule, so the same pair may react faster in another way, and its molecules may never have been made. Each is taken as a monomer, though some, such as BH3 and many of Al's, dimerise. Formulas show which atoms are joined, and no multiple bonds.", "method": {"program": "PySCF 2.15.1, in Gaussian basis sets with density fitting. Elements beyond Kr have scalar-relativistic core potentials, and lighter ones no relativity.", "search": "The learned potential OrbMol-v2 searched each molecule's shapes, conformers and spins. It sought the path from random guesses with the bonds half made, and by drawing the free molecules together, and followed each saddle down on both sides. Isomers of one complex are taken to interconvert freely.", "structures": "The lowest few forms of each molecule and the lowest path's saddles were relaxed in ωB97X-D3(BJ), in def2-TZVP with def2-SVP on C and H. So were that path's intermediates, and the reactants' complex and the deepest one where the potential binds them by over 34 kJ/mol, in one whole spin. That functional also gave the harmonic vibrations (by finite differences), the dipoles, the Mayer bond orders and the Hirshfeld charges, whose free atoms are spherical, spin-restricted Hartree–Fock ones.", "energies": "Single points on those structures in def2-TZVPD, with no counterpoise correction. ωB97M-V is the main method, and each molecule has the spin that is lowest in it. Open shells are unrestricted, and so is a singlet saddle, pair's complex or molecule with a partly filled d shell, where ωB97X-D3(BJ) finds that lower. Those states were tested for stability only in that functional, from which the others start. The d⁰ molecules of Cr, Ru and Os were tested too, unless a doubt says otherwise, but are taken as open shells only where all four functionals prefer that by 8 kJ/mol or more, since exact exchange favours it. Other singlet molecules are restricted and untested. r²SCAN has no exact exchange, and usually puts barriers too low. Spin–orbit coupling is left out, but for the levels of free O, OH and halogen atoms, which are from separate first-order PBE0 runs in our DFT code.", "CCSD(T)": "On restricted Hartree–Fock orbitals with a frozen core, in def2-TZVPP, plus MP2's change on going to def2-QZVPP. It isn't extrapolated to a complete basis. Transition metals' outer s and p shells, and the d shells of Ga to Br and In to I, are correlated in these valence bases with no counterpoise correction, which overbinds their saddles and complexes (by up to 26 kJ/mol, or 39%, in a few tests in MP2).", "thermal_terms": "Ideal gases at 1 bar, of rigid rotors with unscaled harmonic vibrations, each in one conformer. The entropy of modes under about 100 cm⁻¹ is damped by Grimme's formula. All the methods share these terms.", "rates": "Transition-state theory from the free reactants over each saddle, with Eckart's tunnelling. That is in series with their meeting, as hard spheres 5 Å across, and with the products' parting, by detailed balance with such a meeting (or for a single product, with its falling apart at kT/h). They're forward rates, in the limit of high pressure, with any complex in a steady state. An error of 10 kJ/mol changes one eightfold at 300 °C. The shared entropies' error can be tenfold too, and isn't in the spread."}, "known_errors": ["Against measurements on small molecules, ωB97M-V missed three of our five marks. Its reaction enthalpies are off by 7 kJ/mol on average (8%) in 27 cases with no transition metal, which passed, and by 20 (24%) in 14 with one, which missed. Its 16 rates of abstraction are off threefold on average, which passed. Its 12 other rates are off twentyfold, and their changes between like cases by 106%, which missed. The worst are its only two of transition metals: Ti(NMe2)4 with NH3 is ten million times too slow, for no known reason, and Fe(CO)4 with H2, which changes spin, 20,000 times too fast. Its 20 activation energies are off by 7 kJ/mol (42%), which missed. In that order CCSD(T), which lacks that Ti case, is off by 6%, 16%, elevenfold, eightfold and 21%. Four more cases have no calculated rate. Nearly all the rates are of silanes and germanes, and none is of Mo, W, Ru, Rh or Ir, nor of an exchange between centres, a silylation, an addition to an oxo or a transfer of O.", "In 47 random cases with a rate, most of them small, a separate search from other random starts gave one over ten times higher in 1 (2%), by 300,000 times, and over ten times lower in 2.", "DFT refines only the potential's lowest saddle for a stage, unless that fails. "], "molecules": {"RuOF4": {"spin": "singlet", "other_spins_over_it_kJ_mol": {"triplet": {"ωB97M-V": 39.7, "PW6B95-D3(BJ)": 29.9, "PBE0-D3(BJ)": 22.1, "r²SCAN-D4": 12.0}}, "reacting_bonds": ["Ru–F 1.83 Å, order 0.83"], "charges_e": ["Ru +1.00"], "dipole_D": 2.36, "symmetry_number": 4}, "SiH(CH3)3": {"spin": "singlet", "reacting_bonds": ["Si–H 1.49 Å, order 0.94"], "charges_e": ["Si +0.36"], "dipole_D": 0.64, "symmetry_number": 3}, "RuH(O)F3": {"spin": "singlet", "reacting_bonds": ["Ru–H 1.56 Å, order 0.89"], "charges_e": ["Ru +0.88"], "dipole_D": 2.66, "symmetry_number": 1}, "SiF(CH3)3": {"spin": "singlet", "reacting_bonds": ["Si–F 1.62 Å, order 1.07"], "charges_e": ["Si +0.45"], "dipole_D": 1.9, "symmetry_number": 3}}, "reaction_enthalpy_at_298_K_kJ_mol": {"ωB97M-V": -197.3, "PW6B95-D3(BJ)": -188.5, "PBE0-D3(BJ)": -184.0, "r²SCAN-D4": -167.6, "CCSD(T)": -197.6, "range": "30.0 kJ/mol, 16% of their mean size", "signs": "agree"}, "of_which_zero_point_kJ_mol": 0.1, "reaction_entropy_at_298_K_J_mol_K": 16.6, "ωB97M-V_reaction_free_energy_at_1_bar_kJ_mol": {"100 °C": -203.4, "200 °C": -205.1, "300 °C": -206.8, "400 °C": -208.4}, "paths": [{"whole_spin": "singlet", "tries": 128, "path": "The lowest found. A lower one may exist.", "stages": [{"saddle_between": "the reactants' complex and the products' complex, by descents in DFT", "imaginary_mode_cm-1": "182i", "enthalpy_over_the_free_reactants_at_298_K_kJ_mol": {"ωB97M-V": 18.2, "PW6B95-D3(BJ)": 11.4, "PBE0-D3(BJ)": 17.5, "r²SCAN-D4": 9.4, "range": "8.8 kJ/mol, 62% of their mean size", "signs": "agree"}, "of_which_zero_point_kJ_mol": 3.8, "entropy_at_298_K_J_mol_K": -169.1, "parting": ["Ru–F 1.98 Å, order 0.54", "Si–H 1.62 Å, order 0.42"], "forming": ["Ru–H 1.76 Å, order 0.46", "Si–F 2.26 Å, order 0.21"], "other_bonds_between_the_two": ["Ru–Si 3.07 Å, order 0.18"], "charge_on_the_first_reactants_atoms_e": -0.19, "structure_Å": "Ru 0.00 0.00 0.00; F 1.17 0.00 -1.45; F 1.23 1.12 1.08; F -1.49 0.64 0.92; F -1.24 -0.48 -1.26; O 0.54 -1.18 0.93; C 2.46 3.00 -0.50; H 2.73 3.97 -0.94; H 2.65 2.21 -1.26; H 3.10 2.79 0.37; Si 0.67 3.00 -0.05; H -0.11 1.67 -0.57; C 0.08 3.56 1.61; H 0.82 3.33 2.40; H -0.12 4.64 1.59; H -0.85 3.04 1.86; C -0.29 3.92 -1.38; H -0.01 4.98 -1.34; H -1.38 3.85 -1.22; H -0.07 3.54 -2.39"}]}], "rates": {"°C": [100, 200, 300, 400], "log10_rate_constant_cm3_per_molecule_and_s": {"ωB97M-V": [-17.9, -17.2, -16.7, -16.4], "PW6B95-D3(BJ)": [-16.9, -16.5, -16.1, -15.9], "PBE0-D3(BJ)": [-17.8, -17.1, -16.7, -16.3], "r²SCAN-D4": [-16.6, -16.2, -15.9, -15.7], "range": [1.3, 1.0, 0.8, 0.7]}, "ωB97M-V_log10_chance_per_collision": [-8.3, -7.7, -7.3, -7.0], "ωB97M-V_limited_at_300_°C_by": "a saddle", "ωB97M-V_tunnelling_factor_at_the_highest_saddle": [1.0, 1.0, 1.0, 1.0]}, "doubts": ["Some of these results are doubtful; see the notes after them."], "notes_on_the_results": {"doubts": ["In ωB97X-D3(BJ) RuH(O)F3 has a triplet form at least 104 kJ/mol lower, in which a new H–O bond has formed, so it may not last.", "DFT didn't confirm the potential's lowest saddle for a stage of the singlet path, so the one given is from its next, which was up to 39 kJ/mol higher."]}, "run_times": ["search over shapes, conformers and spins, with the learned potential OrbMol-v2, 4 runs (6 to 14 atoms): 17 to 29 s each on 4 vCPUs (AMD EPYC, Intel Xeon).", "ωB97X-D3(BJ) relaxations and vibrations, and single points in four functionals, in PySCF, 2 runs (6 atoms): 1,578 to 3,253 s each on 16 vCPUs (AMD EPYC).", "ωB97X-D3(BJ) relaxations and vibrations, and single points in four functionals, in PySCF (14 atoms): 213 s on 4 vCPUs (AMD EPYC).", "ωB97X-D3(BJ) relaxations and vibrations, and single points in four functionals, in PySCF (14 atoms): 220 s on 8 vCPUs (Intel Xeon).", "search for a reaction's path, with the learned potential OrbMol-v2, 2 runs (20 atoms): 668 to 687 s each on 16 vCPUs (AMD EPYC).", "ωB97X-D3(BJ) saddle search and vibrations, and single points in four functionals, in PySCF (20 atoms): 9,095 s on 16 vCPUs (AMD EPYC).", "ωB97X-D3(BJ) descents from a saddle, in PySCF (20 atoms): 2,183 s on 16 vCPUs (Intel Xeon).", "CCSD(T) in a triple-zeta basis, and MP2 in that and a quadruple-zeta one, in PySCF, 4 runs (6 to 14 atoms): 260 to 721 s each on 8 vCPUs (AMD EPYC, Intel Xeon)."]}